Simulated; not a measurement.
{"formula": "Fr2(OH)Br", "space_group": "P2_1/m", "property": "relaxed structure and formation energy", "method": {"name": "r²SCAN+rVV10", "program": "dft", "known_error": "On compounds with a large volume per atom in our tests, it missed measured formation enthalpies by 0.06 eV per atom and volumes by 1.7% on average."}, "notes": ["The values with spin–orbit coupling rest on a further run, with no atom moved. All the others leave it out.", "The hull is built from a list of measured and predicted phases of these elements, in the same method. Most of those were relaxed by a learned potential and then loosely by DFT, which in a few left the potential's cell as it was.", "The formation energy leaves out zero-point energy, which matters with so much hydrogen.", "A label such as Fr1 counts that element's sites, in the structure's order.", "Our list of phases has no other structure of this formula, so none was compared.", "Nearly all the compounds of Fr from which the hull is built are copies of like elements' compounds, so a missing competing phase is likelier than usual.", "Francium has no stable isotope, so this crystal is radioactive.", "The gap in r²SCAN+rVV10 is typically 20 to 30% too narrow, by our tests."], "structure": {"cell": {"a": 7.266, "b": 4.705, "c": 9.687, "beta": 108.76}, "sites": [["Fr", "2e", 0.2016, 0.25, 0.3834], ["Fr", "2e", 0.2253, 0.25, 0.9612], ["O", "2e", 0.8067, 0.25, 0.8313], ["H", "2e", 0.6664, 0.25, 0.7925], ["Br", "2e", 0.6658, 0.25, 0.3031]], "relaxed_in": "r²SCAN+rVV10", "before_relaxation": {"source": "a guess, made by putting other elements into another crystal's structure, with its cell estimated from like compounds, by learned potentials and a fit to DFT's volumes", "space_group": "P2_1/m", "cell": {"a": 7.433, "b": 4.816, "c": 9.645, "beta": 108}, "sites": [["Fr", "2e", 0.2084, 0.25, 0.3872], ["Fr", "2e", 0.2184, 0.25, 0.9647], ["O", "2e", 0.8103, 0.25, 0.8252], ["H", "2e", 0.6708, 0.25, 0.7928], ["Br", "2e", 0.6701, 0.25, 0.2984]]}}, "values": {"formation_energy_eV_per_atom": -1.618, "energy_above_hull_meV_per_atom": 24, "band_gap_eV": 3.4, "gap_is_direct": false, "least_direct_gap_eV": 3.63, "density_g_per_cm3": 5.75, "volume_Å3_per_atom": 31.36, "magnetic_order": "none", "formation_energy_with_spin_orbit_eV_per_atom": -1.621, "band_gap_with_spin_orbit_eV": 3.33, "least_direct_gap_with_spin_orbit_eV": 3.54, "dimensions_of_bonding": 3, "is_polar": false, "nearest_neighbours_Å": {"O–H": 0.97, "Fr–O": 2.89, "H–Br": 3.28}, "neighbours": {"Fr1": "2 O at 3.13 Å (98° apart) and 4 Br (1 at 3.70 and 3 at 3.72 Å) [FrO₂Br₄ octahedron, angles 72 to 99°]", "Fr2": "3 O (1 at 2.89 and 2 at 3.15 Å) and 3 Br (2 at 3.74 and 1 at 3.79 Å)", "O": "1 H at 0.97 Å and 5 Fr (1 at 2.89, 2 at 3.13 and 2 at 3.15 Å)", "H": "1 O at 0.97 Å, facing 2 Br at 3.28 Å (O–H···Br 134°, beyond van der Waals contact)", "Br": "2 H at 3.28 Å (bonded to other atoms) and 7 Fr at 3.70 to 3.79 Å"}, "lowest_mixture_of_other_formulas": [{"formula": "FrOH", "space_group": "Cmc2_1", "share_of_atoms": 0.6, "formation_energy_eV_per_atom": -1.407, "structure_is_by_analogy": true}, {"formula": "FrBr", "space_group": "Pm-3m", "share_of_atoms": 0.4, "formation_energy_eV_per_atom": -1.992, "structure_is_by_analogy": true}], "energy_above_that_mixture_meV_per_atom": 24}, "notes_on_the_results": {"notes": ["DFT reaches this structure both by itself and after a learned potential has taken the relaxation's first steps. No distortion of lower symmetry was looked for, except any that an order of spins or orbitals brings, so the crystal may be unstable against one.", "The formation energy is relative to bcc Fr (a calculated form, as the solid has never been made), O₂ molecules, H₂ molecules and solid Br₂.", "The relaxed crystal is itself among the listed phases, one built by analogy with a form of Cs₂OHBr.", "No moments survive from a start with parallel spins.", "The band gap is indirect, from the zone-boundary point k = (0.5, 0.5, 0) to Γ. The least direct gap lies at Γ. Here k is in the reciprocal axes of the conventional cell."]}, "run_times": {"relaxation_and_ground_state": ["The learned potential PET-MAD, first guess at the structure, which DFT may not use (10 atoms): 21 s on 4 vCPUs (Intel Xeon).", "r²SCAN+rVV10 single point, 4 runs (10 atoms): from 16 s (24 k-points) to 59 s (36 k-points, spin-polarised) on 4 vCPUs (AMD EPYC), summing to 2.6 min.", "r²SCAN+rVV10 relaxation (10 atoms, 36 k-points, 11 steps): 56 s on 16 vCPUs (AMD EPYC).", "r²SCAN+rVV10 relaxation (10 atoms, 24 k-points, 6 steps): 78 s on 4 vCPUs (AMD EPYC).", "r²SCAN+rVV10 single point with band energies (10 atoms, 36 k-points, bands at 79 k-points): 16 s on 16 vCPUs (Intel Xeon).", "r²SCAN+rVV10 single point with band energies, 2 runs (10 atoms, 36 k-points): 17 s (bands at 17 k-points) and 19 s (bands at 26 k-points) on 4 vCPUs (AMD EPYC).", "r²SCAN+rVV10+SOC single point with band energies (10 atoms, 24 k-points, bands at 14 k-points): 60 s on 16 vCPUs (Intel Xeon).", "Together these used 55 vCPU-minutes."]}}